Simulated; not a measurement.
{"material": "P4mm BaTiO₃(110) on F-43m ZnSe(110)", "family": "junctions of semiconductors and insulators", "design": {"substrate": "ZnSe", "film": "BaTiO3", "fit": 1}, "method": "One abrupt interface between two stoichiometric slabs in vacuum, at 0 K, with the film strained to the substrate. Indices are on the axes of each space group's standard setting. Each crystal was relaxed beforehand in r²SCAN+rVV10 in VASP. The learned potential PET-MAD ranked its faces and endings, and with D3 chose the arrangement, and but for magnetic metals and some other magnets set the film's thinning and inner displacements and each slab's far face, which DFT holds as they are. r²SCAN+rVV10 in our DFT code (PAW, 480 eV, dipole correction) relaxed up to 6 Å on each side of the interface, and the same atoms of each slab alone, for up to three pairs of endings. The values are those of the pair with the highest work of separation less the cost of its two cuts, which is the potential's less what the bare slabs gain in DFT. Band edges are those of the unstrained bulk crystals in HSE06, plus any spin–orbit shift from r²SCAN in VASP, lined up by the atoms' potentials in each slab's middle, and followed to the interface along any field there.", "check_against_measurements": {"summary": "The valence offsets were compared with published measurements on 103 pairs, whatever face was measured, and the conduction offsets on 40, many of them derived from measured gaps. They were 0.91 and 0.93 eV off (root mean square). Half of the valence offsets were within 0.38 eV, but 19 missed by over 1 eV, and the worst by 3.9 eV. Sorted afterwards, those with a face that is said to be made neutral by a partly filled plane, or with a warning of a field, did no better than predicting no change, and those with a gap of over 6 eV were about 1.2 eV off. The work and the dipole are unchecked. About a fifth of the library was added after this comparison: most of its magnets, ordered alloys and semimetals, every crystal of over 24 atoms, and those with Pr, Nd or a noble gas.", "properties": {"valence offset": {"bar": "missed, with a mean error in a change of 0.92 eV, against a bar of 0.35 and 1.76 for predicting no change", "least_change_taken_as_resolved": "0.95 eV"}, "conduction offset": {"bar": "missed, with a mean error in a change of 0.70 eV, against a bar of 0.35 and 1.42 for predicting no change", "least_change_taken_as_resolved": "0.95 eV"}}}, "known_limit": "Our DFT code often warns that a k-mesh, which is shifted off Γ, lacks the crystal's symmetry. For 107 bulk crystals with that warning, the HSE06 gaps were within 0.1 eV of VASP's. Its effect on the slabs is untested.", "warnings": ["Nothing tests how far the two crystals would react in time, or whether this interface could be grown. Other faces, endings or oxygen contents can give very different values."], "caution": "Some of these results are doubtful; see the notes after them.", "substrate": {"formula": "ZnSe", "space_group": "F-43m", "lattice_lengths_A": [5.645, 5.645, 5.645], "face": "(110)", "cells_in_the_ending": 1, "outer_planes_before_relaxing": "ZnSe, ZnSe at 2.0 Å", "on_the_relaxed_bare_face": "each element's outermost atom lies at a depth of 0.0 Å for Se and 0.6 Å for Zn", "hse06_gap_eV": 2.34, "r2scan_rvv10_gap_without_spin_orbit_coupling_eV": 1.87, "spin_orbit_coupling_included": true, "bare_ionisation_energy_eV": 6.18, "bare_electron_affinity_eV": 3.84}, "film": {"formula": "BaTiO3", "space_group": "P4mm", "lattice_lengths_A": [3.976, 3.976, 4.038], "face": "(110)", "cells_in_the_ending": 1, "outer_planes_before_relaxing": "O, BaTiO at 1.4 Å, O₂ at 2.8 Å (the cut goes through a plane of O₂, and leaves it partly filled, with O)", "on_the_relaxed_bare_face": "each element's outermost atom lies at a depth of 0.0 Å for O, 1.0 Å for Ba and 1.2 Å for Ti", "note": "The lattice lengths are the unstrained crystal's, and the bare levels the strained film's.", "hse06_gap_eV": 3.28, "r2scan_rvv10_gap_without_spin_orbit_coupling_eV": 2.21, "spin_orbit_coupling_included": true, "bare_ionisation_energy_eV": 6.89, "bare_electron_affinity_eV": 3.61}, "fit": "1 cell of BaTiO₃(110) on 1 of ZnSe(110), with [001] along [1-10], in 22.5 Å² and 55 atoms; the film is strained by +0.4% and −1.1% in the plane and +0.3% along its normal", "values": {"valence_offset_eV": -2.6, "conduction_offset_eV": -1.65, "work_of_separation_J_per_m2": 1.05, "shortest_distance_across_A": 2.01, "interface_dipole_eV": -1.88, "alignment": "staggered (type II), with the lower conduction edge in BaTiO₃ and the higher valence edge in ZnSe"}, "standard_errors": {}, "definitions": {"valence_offset_eV": "The film's valence edge less the substrate's.", "conduction_offset_eV": "The film's conduction edge less the substrate's.", "work_of_separation_J_per_m2": "The energy to part the interface into two relaxed slabs, with the film still strained.", "shortest_distance_across_A": "The shortest distance between an atom of the substrate and one of the film.", "interface_dipole_eV": "How far joining raises the film's levels against the substrate's, from where a common vacuum level puts them."}, "search": ["the learned potential PET-MAD, with D3's dispersion, relaxed 32 placings, and has a work of separation of 1.12 J/m² for this one", "ZnSe ends, before relaxing and in one cell of its face, in ZnSe, ZnSe at 2.0 Å", "BaTiO₃ ends, before relaxing and in one cell of its face, in O, BaTiO at 1.4 Å, O₂ at 2.8 Å (the cut goes through a plane of O₂, and leaves it partly filled, with O)"], "other_endings": [], "bonding": "shortest distance across 2.01 Å (O–Zn, the film's atom first); contacts within 1.17 times their covalent radii and 0.7 Å of both atoms' shortest: O–Zn 4.4 per nm² at 2.01 Å, Ba–Se 4.4 per nm² at 3.23 Å", "structure": {"cell_A": [[3.991, 0.0, 0.0], [0.0, 5.645, 0.0], [0.0, 0.0, 53.76]], "symbols": "Zn Se Zn Se Zn Se Zn Se Zn Se Zn Se Zn Se Zn Se Zn Se Zn Se O Ba Ti O O O Ba Ti O O O Ba Ti O O O Ba Ti O O O Ba Ti O O O Ba Ti O O O Ba Ti O O", "substrate_atoms": 20, "positions_from_the_learned_potential_A": [[1.99, 3.24, 7.9], [3.99, 4.36, 7.27], [0.0, 5.63, 9.34], [2.0, 1.41, 9.44], [2.0, 2.83, 11.44], [0.0, 4.25, 11.4], [0.0, 0.0, 13.41], [2.0, 1.41, 13.41], [2.0, 2.82, 15.41], [0.0, 4.23, 15.41], [0.0, 0.0, 17.4], [2.0, 1.41, 17.4], [2.0, 2.82, 19.4], [0.0, 4.23, 19.4], [0.0, 5.64, 21.41], [2.0, 1.41, 21.37], [2.0, 2.81, 23.38], [0.0, 4.23, 23.38], [0.01, 0.06, 25.32], [2.0, 1.47, 25.38], [0.07, 4.52, 46.49], [2.08, 3.11, 45.45], [0.1, 0.07, 45.23], [2.05, 0.43, 45.31], [0.06, 1.84, 43.96], [0.06, 4.58, 43.82], [2.1, 0.27, 42.46], [0.16, 3.04, 42.5], [2.03, 3.12, 42.5], [0.06, 4.54, 41.07], [0.06, 1.72, 41.07], [2.1, 3.13, 39.66], [0.15, 0.31, 39.66], [2.03, 0.31, 39.66], [0.06, 1.72, 38.25], [0.06, 4.54, 38.25], [2.1, 0.31, 36.84], [0.15, 3.13, 36.84], [2.03, 3.13, 36.84], [0.06, 4.54, 35.43], [0.06, 1.72, 35.43], [2.1, 3.13, 34.02], [0.15, 0.31, 34.02], [2.03, 0.31, 34.02], [0.06, 1.75, 32.56], [0.06, 4.58, 32.61], [2.1, 0.32, 31.24], [0.17, 3.09, 31.18], [2.01, 3.17, 31.18], [0.06, 4.62, 29.82], [0.03, 1.9, 29.68], [2.09, 3.22, 28.13], [0.16, 0.22, 28.53], [2.02, 0.45, 28.5], [0.03, 4.79, 27.07]], "relaxed_positions_A": [[1.99, 3.24, 7.9], [3.99, 4.36, 7.27], [0.0, 5.63, 9.34], [2.0, 1.41, 9.44], [2.0, 2.83, 11.44], [0.0, 4.25, 11.4], [0.0, 0.0, 13.41], [2.0, 1.41, 13.41], [2.0, 2.82, 15.41], [0.0, 4.23, 15.41], [0.0, 0.0, 17.4], [2.0, 1.41, 17.4], [2.0, 2.82, 19.4], [0.0, 4.23, 19.4], [-0.0, 5.64, 21.39], [1.99, 1.41, 21.38], [1.99, 2.8, 23.39], [-0.01, 4.22, 23.39], [-0.01, 0.04, 25.3], [1.99, 1.46, 25.4], [0.07, 4.53, 46.47], [2.09, 3.12, 45.43], [0.1, 0.08, 45.21], [2.06, 0.44, 45.29], [0.06, 1.85, 43.94], [0.07, 4.59, 43.81], [2.1, 0.28, 42.44], [0.17, 3.05, 42.48], [2.03, 3.13, 42.48], [0.07, 4.55, 41.05], [0.07, 1.73, 41.05], [2.1, 3.14, 39.64], [0.15, 0.32, 39.64], [2.04, 0.32, 39.64], [0.07, 1.73, 38.23], [0.07, 4.55, 38.23], [2.1, 0.32, 36.82], [0.15, 3.14, 36.82], [2.04, 3.14, 36.82], [0.07, 4.55, 35.41], [0.07, 1.73, 35.41], [2.1, 3.14, 34.0], [0.15, 0.32, 34.0], [2.04, 0.32, 34.0], [0.07, 1.75, 32.56], [0.06, 4.6, 32.61], [2.11, 0.33, 31.22], [0.17, 3.09, 31.16], [2.02, 3.17, 31.17], [0.07, 4.63, 29.83], [0.04, 1.92, 29.67], [2.1, 3.23, 28.11], [0.16, 0.22, 28.51], [2.03, 0.44, 28.52], [0.04, 4.76, 27.08]], "largest_force_eV_per_A": 0.052}, "notes_on_the_results": {"warnings": ["BaTiO₃'s bare levels, and so the dipole, are those of its partly filled plane, and may be far from a real surface's. So may the line-up, where the crystals hardly bond."]}, "run_times": ["structure search with the learned potential PET-MAD and D3 (55 atoms): 124 s on 16 vCPUs (AMD EPYC).", "r²SCAN+rVV10 potentials and edges of a bulk crystal in our DFT code, 2 runs (2 to 5 atoms): 5 to 7 s each on 16 vCPUs (Intel Xeon).", "HSE06 band edges of a bulk crystal in our DFT code, 2 runs (2 to 5 atoms): 6 to 14 s each on 16 vCPUs (AMD EPYC, Intel Xeon).", "r²SCAN+rVV10 relaxation of a slab in our DFT code, 3 runs (20 to 55 atoms): 31 to 323 s each on 16 vCPUs (AMD EPYC, Intel Xeon).", "r²SCAN+rVV10 single point of a slab in our DFT code, 3 runs (20 to 55 atoms): 12 to 122 s each on 16 vCPUs (AMD EPYC, Intel Xeon)."]}